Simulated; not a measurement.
{"formula": "La3Al2Ge2", "space_group": "Immm", "property": "magnetic ground state among collinear orders", "method": {"name": "r²SCAN", "program": "dft", "known_error": "On metals with no moment on V to Ni or in an f shell in our tests, it told rightly whether a magnet has a net moment or is an antiferromagnet in 4 of 7, gave moments to 7 of 18 that have no magnetic order, and made weak magnets' moments several times too large. Its competing phases and elements may have used one too. Put on one zero, their energies agreed within 0.13 meV per atom in nine of ten, but about one magnetic run in fifty ended in another state."}, "notes": ["The moments are spins alone, and a site's is that within a sphere whose radius is about 0.4 of its atom's shortest bond.", "A label such as La2 counts that element's sites, in the structure's order.", "r²SCAN can give a metal moments that are too large, or that the real one lacks, and can choose the wrong order."], "caution": "Some of these results are doubtful; see the notes after them.", "values": {"magnetic_order": "antiferromagnetic", "kind_of_order_is_decided_in_this_method": true, "net_moment_μB_per_formula_unit": 0.0, "site_moments_μB": {"La2": [0.2, -0.2]}, "list_of_orders": [{"order": "the ground state's order (spins opposed in all of the La2–La2 pairs at 7.23 Å)", "energy_meV_per_magnetic_atom": -4.4}, {"order": "parallel spins", "energy_meV_per_magnetic_atom": 0}, {"order": "another order (0.2 μB on only half of the La)", "energy_meV_per_magnetic_atom": 11.0}, {"order": "no moments", "energy_meV_per_magnetic_atom": 58}]}, "structure": {"cell": {"a": 4.175, "b": 4.549, "c": 19.331}, "sites": [["La", "2a", 0, 0, 0], ["La", "4j", 0.5, 0, 0.1873], ["Al", "4i", 0, 0, 0.4341], ["Ge", "4j", 0.5, 0, 0.3591]], "relaxed_in": "r²SCAN", "starting_structure": "a guess, made by putting other elements into a known structure and scaling its cell"}, "ground_state": {"method": "r²SCAN", "program": "dft", "energy_above_hull_meV_per_atom": 0}, "notes_on_the_results": {"notes": ["By their coarse meshes of k-points, the list's energies can be several meV off.", "Learned potentials relaxed some other structures of this formula and put them higher, and DFT didn't calculate them, so one may still be lower.", "Spins are parallel out to 7.09 Å, and opposed in all of the La2–La2 pairs at 7.24 Å and in none at 7.54 Å. The spins form (001) layers 2.4 to 7.2 Å apart, two up and two down.", "This is the lowest state found from 12 collinear starts. The list's distances and energies, per magnetic atom, are from rougher runs with fewer k-points, on the structure relaxed from parallel spins. With the two compared states relaxed and with the full k-points, this state lies 5.0 meV per magnetic atom below parallel spins. The atoms that count as magnetic here are 2/3 of the La."]}}